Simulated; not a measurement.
{"material": "Pmc2₁ InGaN₂(100) [wurtzite (11-20)] on P6₃mc InN(10-10)", "family": "junctions of semiconductors and insulators", "design": {"substrate": "InN", "film": "InGaN2", "fit": 1}, "method": "One abrupt interface between two stoichiometric slabs in vacuum, at 0 K, with the film strained to the substrate. Indices are on the axes of each space group's standard setting. Each crystal was relaxed beforehand in r²SCAN+rVV10 in VASP. The learned potential PET-MAD ranked its faces and endings, and with D3 chose the arrangement, and but for magnetic metals and some other magnets set the film's thinning and inner displacements and each slab's far face, which DFT holds as they are. r²SCAN+rVV10 in our DFT code (PAW, 480 eV, dipole correction) relaxed up to 6 Å on each side of the interface, and the same atoms of each slab alone, for up to three pairs of endings. The values are those of the pair with the highest work of separation less the cost of its two cuts, which is the potential's less what the bare slabs gain in DFT. Band edges are those of the unstrained bulk crystals in HSE06, plus any spin–orbit shift from r²SCAN in VASP, lined up by the atoms' potentials in each slab's middle, and followed to the interface along any field there.", "check_against_measurements": {"summary": "The valence offsets were compared with published measurements on 103 pairs, whatever face was measured, and the conduction offsets on 40, many of them derived from measured gaps. They were 0.91 and 0.93 eV off (root mean square). Half of the valence offsets were within 0.38 eV, but 19 missed by over 1 eV, and the worst by 3.9 eV. Sorted afterwards, those with a face that is said to be made neutral by a partly filled plane, or with a warning of a field, did no better than predicting no change, and those with a gap of over 6 eV were about 1.2 eV off. The work and the dipole are unchecked. About a fifth of the library was added after this comparison: most of its magnets, ordered alloys and semimetals, every crystal of over 24 atoms, and those with Pr, Nd or a noble gas.", "properties": {"valence offset": {"bar": "missed, with a mean error in a change of 0.92 eV, against a bar of 0.35 and 1.76 for predicting no change", "least_change_taken_as_resolved": "0.95 eV"}, "conduction offset": {"bar": "missed, with a mean error in a change of 0.70 eV, against a bar of 0.35 and 1.42 for predicting no change", "least_change_taken_as_resolved": "0.95 eV"}}}, "warnings": ["Under this face, InGaN₂'s ordered cell has planes with unlike shares of In and Ga, where a random alloy's are alike. So its bare levels and the values belong to this ordering and ending, and needn't be the alloy's.", "InGaN₂ is a small ordered cell, which stands for a crystal whose mixed atoms are usually disordered. Its gap and band edges may differ from a random one's by a few tenths of an eV.", "Nothing tests how far the two crystals would react in time, or whether this interface could be grown. Other faces, endings or oxygen contents can give very different values."], "caution": "Some of these results are doubtful; see the notes after them.", "substrate": {"formula": "InN", "space_group": "P6_3mc", "lattice_lengths_A": [3.54, 3.54, 5.723], "face": "(10-10)", "cells_in_the_ending": 1, "outer_planes_before_relaxing": "InN, InN at 1.0 Å", "on_the_relaxed_bare_face": "each element's outermost atom lies at a depth of 0.0 Å for N and 0.3 Å for In", "hse06_gap_eV": 0.68, "r2scan_rvv10_gap_without_spin_orbit_coupling_eV": 0.04, "spin_orbit_coupling_included": true, "bare_ionisation_energy_eV": 5.9, "bare_electron_affinity_eV": 5.21}, "film": {"formula": "InGaN2", "space_group": "Pmc2_1", "lattice_lengths_A": [3.341, 5.848, 5.45], "face": "(100)", "cells_in_the_ending": 1, "outer_planes_before_relaxing": "In₂N₂, Ga₂N₂ at 1.7 Å", "on_the_relaxed_bare_face": "each element's outermost atom lies at a depth of 0.0 Å for N, 0.1 Å for In and 1.7 Å for Ga", "note": "The lattice lengths are the unstrained crystal's, and the bare levels the strained film's.", "hse06_gap_eV": 1.59, "r2scan_rvv10_gap_without_spin_orbit_coupling_eV": 0.82, "spin_orbit_coupling_included": true, "bare_ionisation_energy_eV": 5.37, "bare_electron_affinity_eV": 3.77}, "fit": "2 cells of InGaN₂(100) on 3 of InN(10-10), with [010] along [0001], in 60.8 Å² and 208 atoms; the film is strained by −2.1% and −2.5% in the plane and +2.1% along its normal", "values": {"valence_offset_eV": 0.23, "conduction_offset_eV": 1.14, "work_of_separation_J_per_m2": 1.68, "shortest_distance_across_A": 2.16, "interface_dipole_eV": -0.3, "alignment": "staggered (type II), with the lower conduction edge in InN and the higher valence edge in InGaN₂"}, "standard_errors": {"work_of_separation_J_per_m2": 0.02, "valence_offset_eV": 0.4, "conduction_offset_eV": 0.4, "interface_dipole_eV": 0.38, "shortest_distance_across_A": 0.1}, "definitions": {"valence_offset_eV": "The film's valence edge less the substrate's.", "conduction_offset_eV": "The film's conduction edge less the substrate's.", "work_of_separation_J_per_m2": "The energy to part the interface into two relaxed slabs, with the film still strained.", "shortest_distance_across_A": "The shortest distance between an atom of the substrate and one of the film.", "interface_dipole_eV": "How far joining raises the film's levels against the substrate's, from where a common vacuum level puts them.", "standard_errors": "Rough allowances for tied endings, a field in a slab, charge in r²SCAN's bands or a semimetal's gap on the k-mesh. They aren't statistical, and leave out the method's own error."}, "search": ["the learned potential PET-MAD, with D3's dispersion, relaxed 32 placings of 2 pairs of endings, and has a work of separation of 1.59 J/m² for this one", "InN ends, before relaxing and in one cell of its face, in InN, InN at 1.0 Å", "InGaN₂ ends, before relaxing and in one cell of its face, in In₂N₂, Ga₂N₂ at 1.7 Å", "InGaN₂'s indices are on its ordered cell's axes, and its (100) is the (11-20) face of its parent wurtzite"], "other_endings": ["in the same DFT with InGaN₂ ending in Ga₂N₂, In₂N₂ at 1.7 Å, which ranks 0.04 J/m² behind: valence offset −0.47 eV, conduction offset +0.44 eV, dipole +0.35 eV and work of separation 1.64 J/m², with a bare ionisation energy of 6.72 eV for InGaN₂ and Ga–N nearest across (its joined cell's furthest atom, of N, moved 0.64 Å)", "another pair of endings ties with the first, in this ranking or in the potential's alone, so its values could have come first"], "bonding": "shortest distance across 2.16 Å (In–N, the film's atom first); contacts within 1.17 times their covalent radii and 0.7 Å of both atoms' shortest: In–N 3.3 per nm² at 2.16–2.19 Å, N–In 3.3 per nm² at 2.19–2.25 Å, In–In 1.6 per nm² at 2.96 Å", "structure": {"cell_A": [[0.0, 5.723, 0.0], [-10.621, 0.0, 0.0], [0.0, 0.0, 60.48]], "symbols": "In N In N In N In N In N In N In N In N In N In N In N In N In N In N In N In N In N In N In N In N In N In N In N In N In N In N In N In N In N In N In N In N In N In N In N In N In N In N In N In N In N In N In N In N In N In N In N In N Ga Ga N N In In N N Ga Ga N N In In N N Ga Ga N N In In N N Ga Ga N N In In N N Ga Ga N N In In N N Ga Ga N N In In N N Ga Ga N N In In N N Ga Ga N N In In N N Ga Ga N N In In N N Ga Ga N N In In N N Ga Ga N N In In N N Ga Ga N N In In N N Ga Ga N N In In N N Ga Ga N N In In N N", "substrate_atoms": 96, "positions_from_the_learned_potential_A": [[-5.31, 5.55, 7.11], [-5.31, 3.54, 6.82], [-7.08, 2.88, 7.75], [-7.08, 0.72, 7.84], [-3.54, 5.71, 9.94], [-3.54, 3.56, 9.87], [-5.31, 2.89, 10.89], [-5.31, 0.71, 10.9], [-5.31, 0.01, 12.94], [-5.31, 3.57, 12.94], [-7.08, 2.87, 13.96], [-7.08, 0.7, 13.96], [-3.54, 0.01, 16.01], [-3.54, 3.57, 16.01], [-5.31, 2.87, 17.03], [-5.31, 0.7, 17.03], [-5.31, 0.01, 19.07], [-5.31, 3.57, 19.07], [-7.08, 2.87, 20.1], [-7.08, 0.7, 20.1], [-3.54, 0.01, 22.14], [-3.54, 3.57, 22.14], [-5.31, 2.87, 23.16], [-5.31, 0.7, 23.16], [-5.4, 0.02, 25.22], [-5.4, 3.57, 25.22], [-7.07, 2.86, 26.41], [-7.09, 0.68, 26.44], [-3.54, 0.03, 28.12], [-3.58, 3.61, 28.13], [-5.13, 2.88, 29.41], [-5.15, 0.74, 29.29], [-1.77, 5.55, 7.11], [-1.77, 3.54, 6.82], [-3.54, 2.88, 7.75], [-3.54, 0.72, 7.84], [-0.0, 5.71, 9.94], [-0.0, 3.56, 9.87], [-1.77, 2.89, 10.89], [-1.77, 0.71, 10.9], [-1.77, 0.01, 12.94], [-1.77, 3.57, 12.94], [-3.54, 2.87, 13.96], [-3.54, 0.7, 13.96], [-0.0, 0.01, 16.01], [-0.0, 3.57, 16.01], [-1.77, 2.87, 17.03], [-1.77, 0.7, 17.03], [-1.77, 0.01, 19.07], [-1.77, 3.57, 19.07], [-3.54, 2.87, 20.1], [-3.54, 0.7, 20.1], [-0.0, 0.01, 22.14], [-0.0, 3.57, 22.14], [-1.77, 2.87, 23.16], [-1.77, 0.7, 23.16], [-1.77, 0.01, 25.17], [-1.77, 3.57, 25.19], [-3.59, 2.86, 26.1], [-3.58, 0.71, 26.09], [-0.0, 0.01, 28.11], [-10.57, 3.59, 28.13], [-1.76, 2.77, 28.82], [-1.77, 0.74, 28.94], [-8.85, 5.55, 7.11], [-8.85, 3.54, 6.82], [-0.0, 2.88, 7.75], [-0.0, 0.72, 7.84], [-7.08, 5.71, 9.94], [-7.08, 3.56, 9.87], [-8.85, 2.89, 10.89], [-8.85, 0.71, 10.9], [-8.85, 0.01, 12.94], [-8.85, 3.57, 12.94], [-10.62, 2.87, 13.96], [-10.62, 0.7, 13.96], [-7.08, 0.01, 16.01], [-7.08, 3.57, 16.01], [-8.85, 2.87, 17.03], [-8.85, 0.7, 17.03], [-8.85, 0.01, 19.07], [-8.85, 3.57, 19.07], [-10.62, 2.87, 20.1], [-10.62, 0.7, 20.1], [-7.08, 0.01, 22.14], [-7.08, 3.57, 22.14], [-8.85, 2.87, 23.16], [-8.85, 0.7, 23.16], [-8.76, 0.01, 25.22], [-8.75, 3.56, 25.23], [-10.57, 2.86, 26.1], [-10.59, 0.71, 26.09], [-7.1, 0.03, 28.61], [-7.07, 3.55, 28.6], [-9.01, 2.8, 29.36], [-9.03, 0.67, 29.36], [-4.8, 2.53, 53.32], [-2.14, 1.11, 53.32], [-6.59, 2.71, 53.66], [-3.93, 0.93, 53.66], [-2.02, 3.71, 51.95], [-4.68, 5.64, 51.95], [-4.17, 3.59, 51.84], [-6.83, 0.05, 51.84], [-4.72, 2.73, 50.14], [-2.06, 0.91, 50.14], [-6.64, 2.68, 50.2], [-3.98, 0.96, 50.2], [-2.05, 3.67, 48.47], [-4.7, 5.69, 48.47], [-4.2, 3.61, 48.47], [-6.85, 0.03, 48.47], [-4.71, 2.75, 46.77], [-2.05, 0.89, 46.77], [-6.62, 2.66, 46.77], [-3.97, 0.98, 46.77], [-2.05, 3.67, 45.06], [-4.7, 5.69, 45.06], [-4.2, 3.61, 45.06], [-6.85, 0.03, 45.06], [-4.71, 2.75, 43.36], [-2.05, 0.89, 43.36], [-6.62, 2.66, 43.36], [-3.97, 0.98, 43.36], [-2.05, 3.67, 41.65], [-4.7, 5.69, 41.65], [-4.2, 3.61, 41.65], [-6.85, 0.03, 41.65], [-4.71, 2.75, 39.95], [-2.05, 0.89, 39.95], [-6.62, 2.66, 39.95], [-3.97, 0.98, 39.95], [-2.05, 3.67, 38.24], [-4.7, 5.69, 38.24], [-4.2, 3.61, 38.24], [-6.85, 0.03, 38.24], [-4.71, 2.75, 36.54], [-2.05, 0.89, 36.54], [-6.62, 2.66, 36.54], [-3.97, 0.98, 36.54], [-2.0, 3.68, 34.83], [-4.66, 5.69, 34.79], [-4.15, 3.61, 34.83], [-6.81, 0.02, 34.9], [-4.67, 2.74, 33.15], [-2.0, 0.87, 33.14], [-6.57, 2.6, 33.23], [-3.93, 0.96, 33.03], [-2.16, 3.8, 31.5], [-4.83, 0.07, 31.31], [-4.32, 3.63, 31.39], [-6.9, 0.03, 31.61], [-10.11, 2.53, 53.32], [-7.45, 1.11, 53.32], [-1.28, 2.71, 53.66], [-9.24, 0.93, 53.66], [-7.33, 3.71, 51.95], [-9.99, 5.64, 51.95], [-9.48, 3.59, 51.84], [-1.52, 0.05, 51.84], [-10.03, 2.73, 50.14], [-7.37, 0.91, 50.14], [-1.33, 2.68, 50.2], [-9.29, 0.96, 50.2], [-7.36, 3.67, 48.47], [-10.01, 5.69, 48.47], [-9.51, 3.61, 48.47], [-1.54, 0.03, 48.47], [-10.02, 2.75, 46.77], [-7.36, 0.89, 46.77], [-1.31, 2.66, 46.77], [-9.28, 0.98, 46.77], [-7.36, 3.67, 45.06], [-10.01, 5.69, 45.06], [-9.51, 3.61, 45.06], [-1.54, 0.03, 45.06], [-10.02, 2.75, 43.36], [-7.36, 0.89, 43.36], [-1.31, 2.66, 43.36], [-9.28, 0.98, 43.36], [-7.36, 3.67, 41.65], [-10.01, 5.69, 41.65], [-9.51, 3.61, 41.65], [-1.54, 0.03, 41.65], [-10.02, 2.75, 39.95], [-7.36, 0.89, 39.95], [-1.31, 2.66, 39.95], [-9.28, 0.98, 39.95], [-7.36, 3.67, 38.24], [-10.01, 5.69, 38.24], [-9.51, 3.61, 38.24], [-1.54, 0.03, 38.24], [-10.02, 2.75, 36.54], [-7.36, 0.89, 36.54], [-1.31, 2.66, 36.54], [-9.28, 0.98, 36.54], [-7.37, 3.69, 34.88], [-10.03, 5.7, 34.8], [-9.52, 3.62, 34.81], [-1.55, 0.04, 34.88], [-10.02, 2.75, 33.07], [-7.37, 0.86, 33.23], [-1.33, 2.66, 33.09], [-9.27, 1.0, 33.12], [-7.32, 3.77, 31.71], [-9.81, 0.0, 31.28], [-9.39, 3.56, 31.39], [-1.25, 5.61, 31.72]], "relaxed_positions_A": [[-5.31, 5.55, 7.11], [-5.31, 3.54, 6.82], [-7.08, 2.88, 7.75], [-7.08, 0.72, 7.84], [-3.54, 5.71, 9.94], [-3.54, 3.56, 9.87], [-5.31, 2.89, 10.89], [-5.31, 0.71, 10.9], [-5.31, 0.01, 12.94], [-5.31, 3.57, 12.94], [-7.08, 2.87, 13.96], [-7.08, 0.7, 13.96], [-3.54, 0.01, 16.01], [-3.54, 3.57, 16.01], [-5.31, 2.87, 17.03], [-5.31, 0.7, 17.03], [-5.31, 0.01, 19.07], [-5.31, 3.57, 19.07], [-7.08, 2.87, 20.1], [-7.08, 0.7, 20.1], [-3.54, 0.01, 22.14], [-3.54, 3.57, 22.14], [-5.31, 2.87, 23.16], [-5.31, 0.7, 23.16], [-5.41, 0.02, 25.23], [-5.41, 3.57, 25.22], [-7.07, 2.87, 26.44], [-7.09, 0.68, 26.46], [-3.56, 0.05, 28.11], [-3.6, 3.63, 28.13], [-5.12, 2.88, 29.43], [-5.16, 0.75, 29.31], [-1.77, 5.55, 7.11], [-1.77, 3.54, 6.82], [-3.54, 2.88, 7.75], [-3.54, 0.72, 7.84], [-0.0, 5.71, 9.94], [-0.0, 3.56, 9.87], [-1.77, 2.89, 10.89], [-1.77, 0.71, 10.9], [-1.77, 0.01, 12.94], [-1.77, 3.57, 12.94], [-3.54, 2.87, 13.96], [-3.54, 0.7, 13.96], [0.0, 0.01, 16.01], [0.0, 3.57, 16.01], [-1.77, 2.87, 17.03], [-1.77, 0.7, 17.03], [-1.77, 0.01, 19.07], [-1.77, 3.57, 19.07], [-3.54, 2.87, 20.1], [-3.54, 0.7, 20.1], [0.0, 0.01, 22.14], [0.0, 3.57, 22.14], [-1.77, 2.87, 23.16], [-1.77, 0.7, 23.16], [-1.77, 0.02, 25.18], [-1.77, 3.58, 25.19], [-3.59, 2.87, 26.1], [-3.58, 0.73, 26.07], [0.01, 0.03, 28.11], [-10.55, 3.61, 28.13], [-1.77, 2.82, 28.78], [-1.77, 0.81, 28.84], [-8.85, 5.55, 7.11], [-8.85, 3.54, 6.82], [0.0, 2.88, 7.75], [-0.0, 0.72, 7.84], [-7.08, 5.71, 9.94], [-7.08, 3.56, 9.87], [-8.85, 2.89, 10.89], [-8.85, 0.71, 10.9], [-8.85, 0.01, 12.94], [-8.85, 3.57, 12.94], [-10.62, 2.87, 13.96], [-10.62, 0.7, 13.96], [-7.08, 0.01, 16.01], [-7.08, 3.57, 16.01], [-8.85, 2.87, 17.03], [-8.85, 0.7, 17.03], [-8.85, 0.01, 19.07], [-8.85, 3.57, 19.07], [-10.62, 2.87, 20.1], [-10.62, 0.7, 20.1], [-7.08, 0.01, 22.14], [-7.08, 3.57, 22.14], [-8.85, 2.87, 23.16], [-8.85, 0.7, 23.16], [-8.76, 0.02, 25.22], [-8.75, 3.57, 25.23], [-10.57, 2.86, 26.1], [-10.58, 0.72, 26.08], [-7.1, 0.04, 28.65], [-7.07, 3.55, 28.62], [-9.03, 2.8, 29.38], [-9.03, 0.67, 29.38], [-4.79, 2.49, 53.33], [-2.14, 1.07, 53.33], [-6.59, 2.67, 53.67], [-3.93, 0.89, 53.67], [-2.02, 3.68, 51.96], [-4.68, 5.61, 51.96], [-4.17, 3.56, 51.85], [-6.82, 0.01, 51.85], [-4.71, 2.7, 50.16], [-2.06, 0.87, 50.16], [-6.64, 2.65, 50.21], [-3.98, 0.92, 50.21], [-2.04, 3.64, 48.49], [-4.7, 5.65, 48.49], [-4.19, 3.57, 48.49], [-6.85, -0.0, 48.49], [-4.7, 2.71, 46.78], [-2.05, 0.85, 46.78], [-6.62, 2.62, 46.78], [-3.97, 0.94, 46.78], [-2.04, 3.64, 45.08], [-4.7, 5.65, 45.08], [-4.19, 3.57, 45.08], [-6.85, -0.0, 45.08], [-4.7, 2.71, 43.37], [-2.05, 0.85, 43.37], [-6.62, 2.62, 43.37], [-3.97, 0.94, 43.37], [-2.04, 3.64, 41.67], [-4.7, 5.65, 41.67], [-4.19, 3.57, 41.67], [-6.85, -0.0, 41.67], [-4.7, 2.71, 39.96], [-2.05, 0.85, 39.96], [-6.62, 2.62, 39.96], [-3.97, 0.94, 39.96], [-2.04, 3.64, 38.26], [-4.7, 5.65, 38.26], [-4.19, 3.57, 38.26], [-6.85, -0.0, 38.26], [-4.7, 2.71, 36.55], [-2.05, 0.85, 36.55], [-6.62, 2.62, 36.55], [-3.97, 0.94, 36.55], [-2.0, 3.64, 34.84], [-4.66, 5.66, 34.81], [-4.15, 3.57, 34.84], [-6.81, -0.02, 34.91], [-4.67, 2.71, 33.16], [-2.0, 0.82, 33.14], [-6.57, 2.57, 33.23], [-3.93, 0.94, 33.05], [-2.15, 3.78, 31.56], [-4.8, 0.05, 31.32], [-4.3, 3.61, 31.4], [-6.88, 0.0, 31.6], [-10.1, 2.49, 53.33], [-7.45, 1.07, 53.33], [-1.27, 2.67, 53.67], [-9.24, 0.89, 53.67], [-7.33, 3.68, 51.96], [-9.99, 5.61, 51.96], [-9.48, 3.56, 51.85], [-1.51, 0.01, 51.85], [-10.02, 2.7, 50.16], [-7.37, 0.87, 50.16], [-1.32, 2.65, 50.21], [-9.29, 0.92, 50.21], [-7.35, 3.64, 48.49], [-10.01, 5.65, 48.49], [-9.5, 3.57, 48.49], [-1.54, -0.0, 48.49], [-10.02, 2.71, 46.78], [-7.36, 0.85, 46.78], [-1.31, 2.62, 46.78], [-9.28, 0.94, 46.78], [-7.35, 3.64, 45.08], [-10.01, 5.65, 45.08], [-9.5, 3.57, 45.08], [-1.54, -0.0, 45.08], [-10.02, 2.71, 43.37], [-7.36, 0.85, 43.37], [-1.31, 2.62, 43.37], [-9.28, 0.94, 43.37], [-7.35, 3.64, 41.67], [-10.01, 5.65, 41.67], [-9.5, 3.57, 41.67], [-1.54, -0.0, 41.67], [-10.02, 2.71, 39.96], [-7.36, 0.85, 39.96], [-1.31, 2.62, 39.96], [-9.28, 0.94, 39.96], [-7.35, 3.64, 38.26], [-10.01, 5.65, 38.26], [-9.5, 3.57, 38.26], [-1.54, -0.0, 38.26], [-10.02, 2.71, 36.55], [-7.36, 0.85, 36.55], [-1.31, 2.62, 36.55], [-9.28, 0.94, 36.55], [-7.37, 3.65, 34.89], [-10.02, 5.67, 34.81], [-9.52, 3.58, 34.83], [-1.54, 0.0, 34.89], [-10.01, 2.72, 33.09], [-7.37, 0.83, 33.24], [-1.32, 2.61, 33.1], [-9.27, 0.97, 33.12], [-7.31, 3.74, 31.7], [-9.83, -0.02, 31.29], [-9.4, 3.55, 31.41], [-1.28, 5.61, 31.69]], "largest_force_eV_per_A": 0.062}, "notes_on_the_results": {"warnings": ["r²SCAN all but closes InN's gap, so its edges are less sure.", "In r²SCAN's narrower gaps the two crystals' bands overlap, so charge that passes between them may make the offsets too small."]}, "run_times": ["structure search with the learned potential PET-MAD and D3 (208 atoms): 567 s on 16 vCPUs (AMD EPYC).", "r²SCAN+rVV10 potentials and edges of a bulk crystal in our DFT code, 2 runs (4 to 8 atoms): 4 s each on 16 vCPUs (AMD EPYC).", "HSE06 band edges of a bulk crystal in our DFT code, 2 runs (4 to 8 atoms): 6 to 22 s each on 16 vCPUs (AMD EPYC).", "r²SCAN+rVV10 relaxation of a slab in our DFT code, 5 runs (96 to 208 atoms): 123 to 983 s each on 16 vCPUs (AMD EPYC, Intel Xeon).", "r²SCAN+rVV10 single point of a slab in our DFT code, 5 runs (96 to 208 atoms): 49 to 291 s each on 16 vCPUs (AMD EPYC, Intel Xeon)."]}